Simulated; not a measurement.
{"property": "local vibrational modes of a defect", "host": "wurtzite GaN", "formula": "GaN", "defect": "Fe on a site of Ga paired with an interstitial H", "symbol": "Fe_Ga–H_i", "charge": "+1", "space_group_of_the_host": "P6_3mc", "series": ["Local modes of an interstitial H paired with another defect, in wurtzite GaN", "Local modes of Fe_Ga–H_i in wurtzite GaN, by charge", "Local modes of Fe_Ga–H_i(+1) across hosts"], "method": "Every value is calculated by DFT, and not measured, in the plane-wave PAW program VASP 6.6.1, and is in the meta-GGA r²SCAN unless it's under another method's name. The cell has 72 sites, on the lattice of r²SCAN in our DFT code, with one mean-value k-point, a cutoff of 500 eV and the PAW files Fe_pv, Ga_d_GW, H_GW and N_GW_new. Its charge has a uniform background, and its forces no correction for that. Each run began with a rough one in PBEsol, from neutral atoms, whose mismatch in charge can set off a BRMIX warning there. The form and spin that it starts from were the lowest at this charge in HSE06, in a search of many sites, shapes and spins in our DFT code, on an earlier build, in which this charge is stable for some Fermi levels. That leaves out states whose carrier spreads into the host's bands. Such a search misses a lower form in about 4% of cases. r²SCAN relaxed that start, and moved the light atom (H#1) by ±0.02 Å along three axes. The other force constants began as the perfect supercell's in r²SCAN, with guessed springs for new bonds. Those that a local mode needs were then calculated, by further moves along it, until at least 95% of it lay along calculated moves. That analysis is by our own code. To compare methods, the screened hybrid HSE06 and the GGAs PBEsol and RPBE were each set to relax the defect in that cell, and to move it there along the highest of those modes, up to three (only the highest of a degenerate set), allowing for a small change in their shape. All keep that one lattice. Each method's own would change its values. A stretch's anharmonic levels solve Schrödinger's equation on r²SCAN's curve along that mode alone. That leaves out its coupling to bends, rotation and the neighbours' own motion, which matters most for H between two atoms or in a strong hydrogen bond. There is no dispersion term, spin–orbit coupling, temperature or zero-point expansion of the lattice.", "lab_check": "For modes of H, r²SCAN passed a check against 43 measured lines, mostly stretches, in Si, Ge, III–V and II–VI compounds and oxides. Taking the anharmonic fundamental where one is given, it was 3.3% off on average and 12% at worst, and its changes between defects in one host were 15% off, with the right sign in all 61 that were over 3%. Ten of those stretches have only a harmonic value, which was 5% too high on average. With the same anharmonic shifts, HSE06 was about 4% off (mostly too high), PBEsol 6% (mostly too low) and RPBE 3%. Over both H and heavier atoms, 45 isotope shifts were 4.6% off. Most of the measured lines were read in abstracts, reviews and tables, and no mode in a gap of the host's bands was among them.", "known_error": "In 95 defects in oxides, nitrides and other crystals with wide gaps, a cell of about twice this size changed local modes by 0.5% on average and 2.6% at most, but for one that relaxed otherwise. A 2×2×2 k-mesh changed those of about 120 defects by 0.2% on average and 3% at most. Harder PAW files at 950 eV changed 115 defects' modes by 0.5% on average and 7% at most. Moving every atom changed three defects' by at most 0.2%. A mode near a band's edge can count as local in one cell and not in another, and one can be missed if it's weakly localised, above all in a gap, or if it lies mostly on a displaced neighbour. Under 1,000 cm⁻¹ HSE06's values, which come from its forces, are now and then rough. ", "definitions": "A local mode here lies outside the perfect crystal's phonon bands (over 1% above their top, or in a gap and 2.5% clear of them), and has at least 30% of its kinetic energy on the light atoms and their neighbours. The defect's other atoms may have modes of their own, which are given apart, and only where they were calculated and lie over 2% above the bands. The point group is that of the atoms within about 3 Å of the defect, to 0.05 Å. Modes that it makes degenerate are given as one, at their mean, since the cell's shape and its k-points can split them, and can lower the point group too. Wavenumbers are harmonic unless they're called anharmonic, and are for each element's commonest isotope. Whether a mode shows in infrared absorption or Raman scattering isn't calculated. A light atom's force constants and own wavenumbers are with every other atom held, along its three principal axes, and aren't lines of a spectrum. Its quartiles are those of the wavenumbers among which its kinetic energy along that axis is shared once all atoms move. Inside the host's bands these are rough, since they rest mostly on the perfect crystal's force constants, and are no sharp lines. A small v is a vacancy.", "structure_in_r²SCAN": {"shape": "One H lies between the sites, with 1 N at 1.02 Å. One Fe lies 0.88 Å from a 4-fold site of Ga, with 4 N at 1.91 to 2.22 Å, 1 H at 2.03 Å and 3 Ga at 2.65 Å. Those two atoms are 2.03 Å apart.", "point_group": "C3v", "atoms_Å": {"H#1": "0.000 0.000 0.000", "N#2": "0.000 -0.002 1.017", "Fe#3": "0.001 -0.004 -2.031", "N#4": "0.001 -0.004 -4.254", "N#5": "1.645 -0.952 -1.830", "N#6": "0.001 1.892 -1.830", "N#7": "-1.645 -0.947 -1.830"}, "largest_force_left_eV/Å": 0.004}, "electrons_in_r²SCAN": {"net_spin_μB": 5, "moments_in_the_atoms'_spheres_μB": {"Fe#3": 3.78, "N#4": 0.12, "N#5": 0.16, "N#6": 0.16, "N#7": 0.16}, "least_gap_within_one_spin_at_the_k_point_eV": 1.97, "energies_of_other_net_spins_above_it_unrelaxed_eV": {"3 μB": 1.06, "7 μB": 3.62}}, "top_of_the_host's_phonon_bands_in_r²SCAN": "742 cm⁻¹, from the force constants of a perfect cell of 156 sites. Those lack the long-range field of the longest longitudinal optical waves, which may lie higher, or in a gap. Without that field a gap among the optical bands can also close, and a mode in it then isn't listed.", "local_modes": [{"r²SCAN_wavenumber_cm⁻¹": 3441, "degeneracy": 1, "lies": "364% above the host's phonon bands", "motion": "It mainly stretches N#2–H#1.", "shares_of_its_kinetic_energy": {"H#1": 0.94, "N#2": 0.06}, "moves_for_a_longest_of_1": {"H#1": "0.00 0.00 -1.00", "N#2": "0.00 0.00 0.07"}, "changes_of_bonds_with_those_moves": {"H#1–N#2": 1.07, "H#1–Fe#3": -1.0}, "direction_of_H#1's_move": "0° from the c axis", "isotopes_in_r²SCAN": [{"change": "D in place of H at H#1", "wavenumber_cm⁻¹": 2508, "shift_cm⁻¹": -933.8, "ratio_of_H's_to_D's": 1.372}, {"change": "¹⁵N in place of ¹⁴N at N#2", "wavenumber_cm⁻¹": 3434, "shift_cm⁻¹": -6.9}], "anharmonic_in_r²SCAN": {"fundamental_cm⁻¹": 3284, "change_from_the_harmonic_%": -4.6, "first_overtone_cm⁻¹": 6407, "fundamental_with_D_cm⁻¹": 2424, "ratio_of_H's_to_D's": 1.355, "change_in_N#2–H#1_in_Å_and_energy_in_eV": ["-0.260 2.625", "-0.130 0.466", "0.000 0.000", "0.130 0.262", "0.260 0.811", "0.390 1.432"]}, "by_method_cm⁻¹": {"r²SCAN": 3441, "HSE06": 3548, "PBEsol": 3271, "RPBE": 3367}, "methods'_range_as_%_of_their_mean": 8.1}, {"r²SCAN_wavenumber_cm⁻¹": 809, "degeneracy": 2, "split_in_this_cell_into_cm⁻¹": [813, 804], "lies": "9% above the host's phonon bands", "motion": "H#1 moves across its bond to N#2: a bend, or wag.", "shares_of_its_kinetic_energy": {"H#1": 0.67, "N#2": 0.23}, "isotopes_in_r²SCAN": [{"change": "D in place of H at H#1", "no_value": "It then mixes with other modes, or no longer counts as local."}], "by_method_cm⁻¹": {"r²SCAN": 813, "HSE06": 800, "PBEsol": 801, "RPBE": 788}, "methods'_range_as_%_of_their_mean": 3.2}, {"r²SCAN_wavenumber_cm⁻¹": 477, "degeneracy": 1, "lies": "in the gap between the host's phonon bands, from 342 to 538 cm⁻¹", "motion": "It's mostly a motion of other atoms, with under a tenth of its kinetic energy on H#1.", "shares_of_its_kinetic_energy": {"N#2": 0.47, "N#4": 0.14, "N#5": 0.08, "N#6": 0.05, "H#1": 0.03}, "moves_for_a_longest_of_1": {"H#1": "0.06 -0.01 0.94", "N#2": "0.01 0.00 1.00", "Fe#3": "0.02 0.00 -0.06", "N#4": "0.04 0.00 0.54", "N#5": "-0.11 0.06 0.39", "N#6": "0.00 -0.10 0.31", "N#7": "0.03 0.02 0.18"}, "changes_of_bonds_with_those_moves": {"H#1–Fe#3": 1.0}, "isotopes_in_r²SCAN": [{"change": "D in place of H at H#1", "wavenumber_cm⁻¹": 468, "shift_cm⁻¹": -8.0, "ratio_of_H's_to_D's": 1.017}, {"change": "¹⁵N in place of ¹⁴N at N#2", "wavenumber_cm⁻¹": 468, "shift_cm⁻¹": -8.8}], "by_method_cm⁻¹": {"r²SCAN": 477, "HSE06": 474, "PBEsol": 463, "RPBE": 469}, "methods'_range_as_%_of_their_mean": 2.8}], "light_atoms_in_r²SCAN": [{"atom": "H#1", "neighbours_Å": {"N#2": 1.017, "Fe#3": 2.031}, "angle_between_them_°": 180, "principal_axes": [{"axis": "0.00 0.00 1.00", "force_constant_eV/Å²": 41.3, "own_wavenumber_cm⁻¹": 3338, "quartiles_cm⁻¹": [3440, 3440, 3440]}, {"axis": "1.00 -0.02 0.00", "force_constant_eV/Å²": 2.1, "own_wavenumber_cm⁻¹": 752, "quartiles_cm⁻¹": [660, 810, 810]}, {"axis": "0.02 1.00 0.00", "force_constant_eV/Å²": 2.03, "own_wavenumber_cm⁻¹": 739, "quartiles_cm⁻¹": [660, 800, 800]}], "harmonic_zero_point_energy_saved_by_D_meV": 85}], "bonds_by_method_Å": {"H#1–N#2": {"r²SCAN": 1.017, "HSE06": 1.012, "PBEsol": 1.033, "RPBE": 1.022}}, "host_crystal": {"primitive_cell_Å": ["3.1839 0.0000 0.0000", "-1.5920 2.7574 0.0000", "0.0000 0.0000 5.1846"], "supercell_matrices": {"72 sites": [[-2, 1, 1], [2, -1, 1], [3, 3, 1]]}}, "run_times": ["r²SCAN relaxation, force constants and local modes, in VASP, in the small cell (73 atoms): 6,864 s on 16 vCPUs (AMD EPYC).", "HSE06 relaxation and displacements, in VASP, in the small cell (73 atoms): 7,872 s on 32 vCPUs (AMD EPYC).", "PBEsol relaxation and displacements, in VASP, in the small cell (73 atoms): 1,159 s on 16 vCPUs (AMD EPYC).", "RPBE relaxation and displacements, in VASP, in the small cell (73 atoms): 805 s on 16 vCPUs (AMD EPYC).", "r²SCAN single point at another spin, in VASP, in the small cell, 2 runs (73 atoms): 278 to 342 s each on 16 vCPUs (AMD EPYC)."]}